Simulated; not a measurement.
{"material": "Pnma Sb₂S₃(100) on I-4 ZnAl₂Se₄(100)", "family": "junctions of semiconductors and insulators", "design": {"substrate": "ZnAl2Se4", "film": "Sb2S3", "fit": 1}, "method": "One abrupt interface between two stoichiometric slabs in vacuum, at 0 K, with the film strained to the substrate. Indices are on the axes of each space group's standard setting. Each crystal was relaxed beforehand in r²SCAN+rVV10 in VASP. The learned potential PET-MAD ranked its faces and endings, and with D3 chose the arrangement, and but for magnetic metals and some other magnets set the film's thinning and inner displacements and each slab's far face, which DFT holds as they are. r²SCAN+rVV10 in our DFT code (PAW, 480 eV, dipole correction) relaxed up to 6 Å on each side of the interface, and the same atoms of each slab alone, for up to three pairs of endings. The values are those of the pair with the highest work of separation less the cost of its two cuts, which is the potential's less what the bare slabs gain in DFT. Band edges are those of the unstrained bulk crystals in HSE06, plus any spin–orbit shift from r²SCAN in VASP, lined up by the atoms' potentials in each slab's middle, and followed to the interface along any field there.", "check_against_measurements": {"summary": "The valence offsets were compared with published measurements on 103 pairs, whatever face was measured, and the conduction offsets on 40, many of them derived from measured gaps. They were 0.91 and 0.93 eV off (root mean square). Half of the valence offsets were within 0.38 eV, but 19 missed by over 1 eV, and the worst by 3.9 eV. Sorted afterwards, those with a face that is said to be made neutral by a partly filled plane, or with a warning of a field, did no better than predicting no change, and those with a gap of over 6 eV were about 1.2 eV off. The work and the dipole are unchecked. About a fifth of the library was added after this comparison: most of its magnets, ordered alloys and semimetals, every crystal of over 24 atoms, and those with Pr, Nd or a noble gas.", "properties": {"valence offset": {"bar": "missed, with a mean error in a change of 0.92 eV, against a bar of 0.35 and 1.76 for predicting no change", "least_change_taken_as_resolved": "0.95 eV"}, "conduction offset": {"bar": "missed, with a mean error in a change of 0.70 eV, against a bar of 0.35 and 1.42 for predicting no change", "least_change_taken_as_resolved": "0.95 eV"}}}, "known_limit": "Our DFT code often warns that a k-mesh, which is shifted off Γ, lacks the crystal's symmetry. For 107 bulk crystals with that warning, the HSE06 gaps were within 0.1 eV of VASP's. Its effect on the slabs is untested.", "warnings": ["Nothing tests how far the two crystals would react in time, or whether this interface could be grown. Other faces, endings or oxygen contents can give very different values."], "caution": "Some of these results are doubtful; see the notes after them.", "substrate": {"formula": "ZnAl2Se4", "space_group": "I-4", "lattice_lengths_A": [5.543, 5.543, 10.852], "face": "(100)", "cells_in_the_ending": 1, "outer_planes_before_relaxing": "Se₂, ZnAl₂ at 1.5 Å, Se₄ at 2.8 Å (the cut goes through a plane of Se₄, and leaves it partly filled, with Se₂)", "on_the_relaxed_bare_face": "each element's outermost atom lies at a depth of 0.0 Å for Se, 1.3 Å for Al and 1.8 Å for Zn", "hse06_gap_eV": 3.23, "r2scan_rvv10_gap_without_spin_orbit_coupling_eV": 2.89, "spin_orbit_coupling_included": true, "bare_ionisation_energy_eV": 7.28, "bare_electron_affinity_eV": 4.05}, "film": {"formula": "Sb2S3", "space_group": "Pnma", "lattice_lengths_A": [11.443, 3.839, 11.22], "face": "(100)", "cells_in_the_ending": 1, "outer_planes_before_relaxing": "S, SbS at 0.8 Å, SbS at 1.9 Å, SbS at 2.8 Å", "on_the_relaxed_bare_face": "each element's outermost atom lies at a depth of 0.0 Å for S and 0.8 Å for Sb", "note": "The lattice lengths are the unstrained crystal's, and the bare levels the strained film's.", "hse06_gap_eV": 1.78, "r2scan_rvv10_gap_without_spin_orbit_coupling_eV": 1.47, "spin_orbit_coupling_included": true, "bare_ionisation_energy_eV": 5.75, "bare_electron_affinity_eV": 3.96}, "fit": "3 cells of Sb₂S₃(100) on 2 of ZnAl₂Se₄(100), with [001] along [001], in 120.3 Å² and 218 atoms; the film is strained by −3.3% and −3.7% in the plane and +3.8% along its normal", "values": {"valence_offset_eV": 0.6, "conduction_offset_eV": -0.84, "work_of_separation_J_per_m2": 0.38, "shortest_distance_across_A": 2.24, "interface_dipole_eV": -0.93, "alignment": "straddling (type I), with the lower conduction edge in Sb₂S₃ and the higher valence edge in Sb₂S₃"}, "standard_errors": {}, "definitions": {"valence_offset_eV": "The film's valence edge less the substrate's.", "conduction_offset_eV": "The film's conduction edge less the substrate's.", "work_of_separation_J_per_m2": "The energy to part the interface into two relaxed slabs, with the film still strained.", "shortest_distance_across_A": "The shortest distance between an atom of the substrate and one of the film.", "interface_dipole_eV": "How far joining raises the film's levels against the substrate's, from where a common vacuum level puts them."}, "search": ["the learned potential PET-MAD, with D3's dispersion, relaxed 32 placings, and has a work of separation of 0.38 J/m² for this one", "ZnAl₂Se₄ ends, before relaxing and in one cell of its face, in Se₂, ZnAl₂ at 1.5 Å, Se₄ at 2.8 Å (the cut goes through a plane of Se₄, and leaves it partly filled, with Se₂)", "Sb₂S₃ ends, before relaxing and in one cell of its face, in S, SbS at 0.8 Å, SbS at 1.9 Å, SbS at 2.8 Å"], "other_endings": [], "bonding": "shortest distance across 2.24 Å (S–Al, the film's atom first); contacts within 1.17 times their covalent radii and 0.7 Å of both atoms' shortest: S–Al 0.8 per nm² at 2.24 Å, S–Zn 0.8 per nm² at 2.34 Å, Sb–Se 1.7 per nm² at 2.72–2.99 Å", "structure": {"cell_A": [[0.0, 10.852, 0.0], [-11.086, 0.0, 0.0], [0.0, 0.0, 57.6]], "symbols": "Se Se Zn Al Al Se Se Se Se Zn Al Al Se Se Se Se Zn Al Al Se Se Se Se Zn Al Al Se Se Se Se Zn Al Al Se Se Se Se Zn Al Al Se Se Se Se Zn Al Al Se Se Se Se Zn Al Al Se Se Se Se Zn Al Al Se Se Se Se Zn Al Al Se Se Se Se Zn Al Al Se Se Se Se Zn Al Al Se Se Se Se Zn Al Al Se Se Se Se Zn Al Al Se Se S Sb S S Sb Sb S S Sb S S Sb S S Sb Sb S S Sb S S Sb S S Sb Sb S S Sb S S Sb S S Sb Sb S S Sb S S Sb S S Sb Sb S S Sb S S Sb S S Sb Sb S S Sb S S Sb S S Sb Sb S S Sb S S Sb S S Sb Sb S S Sb S S Sb S S Sb Sb S S Sb S S Sb S S Sb Sb S S Sb S S Sb S S Sb Sb S S Sb S S Sb S S Sb Sb S S Sb S", "substrate_atoms": 98, "positions_from_the_learned_potential_A": [[-4.08, 1.28, 6.91], [-1.43, 4.14, 7.02], [-5.19, 0.46, 8.75], [-5.91, 4.98, 8.85], [-2.8, 2.65, 8.26], [-1.41, 6.88, 9.8], [-4.09, 9.42, 9.86], [-4.13, 3.95, 9.92], [-1.45, 1.47, 9.95], [-2.78, 5.45, 11.3], [-2.76, 10.84, 11.27], [-5.53, 8.15, 11.28], [-4.17, 1.41, 12.6], [-1.31, 3.99, 12.65], [-1.46, 9.42, 12.69], [-4.14, 6.86, 12.74], [-5.54, 0.0, 14.06], [-0.0, 5.43, 14.06], [-2.77, 2.71, 14.06], [-1.4, 6.86, 15.37], [-4.08, 9.42, 15.42], [-4.23, 3.99, 15.46], [-1.37, 1.43, 15.52], [-2.77, 5.43, 16.83], [-2.77, 0.0, 16.83], [-5.54, 8.14, 16.83], [-4.17, 1.43, 18.14], [-1.31, 3.99, 18.2], [-1.46, 9.42, 18.23], [-4.14, 6.86, 18.29], [-5.54, 0.0, 19.6], [-5.54, 5.43, 19.6], [-2.77, 2.71, 19.6], [-1.39, 6.88, 20.91], [-4.08, 9.42, 20.96], [-4.2, 4.03, 21.01], [-1.33, 1.44, 21.04], [-2.71, 5.47, 22.39], [-2.7, 10.82, 22.33], [-5.54, 8.13, 22.34], [-4.03, 1.48, 23.6], [-1.29, 4.08, 23.77], [-1.51, 9.38, 23.82], [-4.15, 6.9, 23.88], [-5.82, 0.34, 24.63], [-5.27, 5.04, 24.78], [-2.77, 2.82, 25.18], [-4.19, 4.1, 26.56], [-1.24, 1.66, 26.53], [-9.62, 1.28, 6.91], [-6.97, 4.14, 7.02], [-10.74, 0.46, 8.75], [-0.37, 4.98, 8.85], [-8.35, 2.65, 8.26], [-6.95, 6.88, 9.8], [-9.63, 9.42, 9.86], [-9.67, 3.95, 9.92], [-6.99, 1.47, 9.95], [-8.33, 5.45, 11.3], [-8.3, 10.84, 11.27], [-11.08, 8.15, 11.28], [-9.71, 1.41, 12.6], [-6.85, 3.99, 12.65], [-7.0, 9.42, 12.69], [-9.68, 6.86, 12.74], [0.0, 0.0, 14.06], [-5.54, 5.43, 14.06], [-8.31, 2.71, 14.06], [-6.95, 6.86, 15.37], [-9.63, 9.42, 15.42], [-9.77, 3.99, 15.46], [-6.91, 1.43, 15.52], [-8.31, 5.43, 16.83], [-8.31, 0.0, 16.83], [0.0, 8.14, 16.83], [-9.72, 1.43, 18.14], [-6.85, 3.99, 18.2], [-7.0, 9.42, 18.23], [-9.68, 6.86, 18.29], [0.0, 0.0, 19.6], [0.0, 5.43, 19.6], [-8.31, 2.71, 19.6], [-6.95, 6.9, 20.86], [-9.68, 9.37, 20.96], [-9.78, 4.0, 21.0], [-6.93, 1.39, 21.06], [-8.4, 5.56, 22.31], [-8.38, 10.8, 22.34], [-0.01, 8.12, 22.44], [-9.75, 1.34, 23.67], [-6.94, 4.02, 23.52], [-7.03, 9.36, 23.76], [-9.68, 6.88, 23.9], [-0.11, 10.85, 25.2], [-10.99, 5.36, 25.31], [-8.36, 2.76, 25.03], [-9.54, 4.01, 26.56], [-6.81, 1.57, 26.33], [-1.38, 4.05, 50.69], [-3.22, 5.7, 49.9], [-3.22, 1.14, 49.9], [-1.37, 7.53, 48.64], [-1.38, 2.33, 48.7], [-3.22, 9.62, 47.77], [-3.22, 4.73, 47.64], [-1.38, 0.17, 46.71], [-1.37, 6.44, 46.42], [-3.22, 8.22, 45.68], [-1.37, 2.79, 44.67], [-3.22, 1.04, 43.99], [-3.22, 5.54, 43.73], [-1.37, 10.15, 42.75], [-1.37, 4.25, 42.57], [-3.23, 7.95, 41.89], [-3.22, 2.05, 41.71], [-1.38, 6.66, 40.73], [-1.38, 0.31, 40.48], [-3.22, 9.41, 39.79], [-1.37, 3.98, 38.73], [-3.21, 5.74, 38.04], [-3.22, 1.23, 37.79], [-1.37, 7.48, 36.81], [-1.37, 2.52, 36.63], [-3.22, 9.67, 35.95], [-3.22, 4.72, 35.77], [-1.37, 0.11, 34.79], [-1.37, 6.46, 34.54], [-3.22, 8.22, 33.85], [-1.36, 2.68, 32.78], [-3.03, 0.8, 32.16], [-3.28, 5.64, 31.85], [-1.34, 9.98, 31.26], [-1.33, 4.09, 30.74], [-3.36, 7.96, 29.76], [-3.03, 1.75, 29.79], [-1.11, 6.48, 26.82], [-1.32, 0.16, 28.79], [-3.04, 9.41, 27.72], [-5.07, 4.05, 50.69], [-6.92, 5.7, 49.9], [-6.92, 1.14, 49.9], [-5.07, 7.53, 48.64], [-5.07, 2.33, 48.7], [-6.92, 9.62, 47.77], [-6.92, 4.73, 47.64], [-5.07, 0.17, 46.71], [-5.07, 6.44, 46.42], [-6.92, 8.22, 45.68], [-5.07, 2.79, 44.67], [-6.92, 1.04, 43.99], [-6.91, 5.54, 43.73], [-5.07, 10.15, 42.75], [-5.07, 4.25, 42.57], [-6.92, 7.95, 41.89], [-6.92, 2.05, 41.71], [-5.07, 6.66, 40.73], [-5.07, 0.31, 40.48], [-6.92, 9.41, 39.79], [-5.06, 3.98, 38.73], [-6.91, 5.74, 38.04], [-6.91, 1.23, 37.79], [-5.06, 7.48, 36.81], [-5.07, 2.52, 36.63], [-6.91, 9.67, 35.95], [-6.91, 4.72, 35.77], [-5.06, 0.11, 34.79], [-5.06, 6.46, 34.54], [-6.91, 8.22, 33.85], [-5.04, 2.83, 32.7], [-6.83, 1.22, 32.14], [-6.93, 5.65, 31.73], [-4.87, 9.75, 30.75], [-5.05, 4.43, 30.68], [-7.16, 7.94, 29.87], [-6.82, 1.85, 29.76], [-5.2, 6.72, 28.72], [-5.05, 0.25, 28.59], [-6.88, 9.45, 27.81], [-8.77, 4.05, 50.69], [-10.61, 5.7, 49.9], [-10.61, 1.14, 49.9], [-8.76, 7.53, 48.64], [-8.77, 2.33, 48.7], [-10.61, 9.62, 47.77], [-10.61, 4.73, 47.64], [-8.77, 0.17, 46.71], [-8.76, 6.44, 46.42], [-10.61, 8.22, 45.68], [-8.76, 2.79, 44.67], [-10.61, 1.04, 43.99], [-10.61, 5.54, 43.73], [-8.76, 10.15, 42.75], [-8.76, 4.25, 42.57], [-10.62, 7.95, 41.89], [-10.61, 2.05, 41.71], [-8.77, 6.66, 40.73], [-8.77, 0.31, 40.48], [-10.62, 9.41, 39.79], [-8.76, 3.98, 38.73], [-10.6, 5.74, 38.04], [-10.61, 1.23, 37.79], [-8.76, 7.48, 36.81], [-8.76, 2.52, 36.63], [-10.61, 9.67, 35.95], [-10.61, 4.72, 35.77], [-8.76, 0.11, 34.79], [-8.76, 6.46, 34.54], [-10.61, 8.22, 33.85], [-8.65, 2.82, 32.71], [-10.49, 0.76, 31.92], [-10.61, 5.58, 31.62], [-9.12, 9.96, 30.44], [-8.79, 4.24, 30.6], [-10.81, 7.87, 28.25], [-10.63, 2.18, 29.89], [-8.69, 6.58, 28.41], [-8.7, 0.31, 28.22], [-9.88, 9.44, 26.53]], "relaxed_positions_A": [[-4.08, 1.28, 6.91], [-1.43, 4.14, 7.02], [-5.19, 0.46, 8.75], [-5.91, 4.98, 8.85], [-2.8, 2.65, 8.26], [-1.41, 6.88, 9.8], [-4.09, 9.42, 9.86], [-4.13, 3.95, 9.92], [-1.45, 1.47, 9.95], [-2.78, 5.45, 11.3], [-2.76, 10.84, 11.27], [-5.53, 8.15, 11.28], [-4.17, 1.41, 12.6], [-1.31, 3.99, 12.65], [-1.46, 9.42, 12.69], [-4.14, 6.86, 12.74], [-5.54, 0.0, 14.06], [0.0, 5.43, 14.06], [-2.77, 2.71, 14.06], [-1.4, 6.86, 15.37], [-4.08, 9.42, 15.42], [-4.23, 3.99, 15.46], [-1.37, 1.43, 15.52], [-2.77, 5.43, 16.83], [-2.77, 0.0, 16.83], [-5.54, 8.14, 16.83], [-4.17, 1.43, 18.14], [-1.31, 3.99, 18.2], [-1.46, 9.42, 18.23], [-4.14, 6.86, 18.29], [-5.54, 0.0, 19.6], [-5.54, 5.43, 19.6], [-2.77, 2.71, 19.6], [-1.4, 6.88, 20.91], [-4.08, 9.42, 20.95], [-4.21, 4.03, 21.01], [-1.33, 1.44, 21.04], [-2.71, 5.47, 22.39], [-2.7, 10.82, 22.33], [-5.54, 8.13, 22.34], [-4.03, 1.48, 23.6], [-1.29, 4.07, 23.77], [-1.52, 9.38, 23.82], [-4.15, 6.9, 23.88], [-5.82, 0.34, 24.62], [-5.28, 5.04, 24.79], [-2.77, 2.82, 25.19], [-4.18, 4.12, 26.57], [-1.23, 1.68, 26.54], [-9.62, 1.28, 6.91], [-6.97, 4.14, 7.02], [-10.74, 0.46, 8.75], [-0.37, 4.98, 8.85], [-8.35, 2.65, 8.26], [-6.95, 6.88, 9.8], [-9.63, 9.42, 9.86], [-9.67, 3.95, 9.92], [-6.99, 1.47, 9.95], [-8.33, 5.45, 11.3], [-8.3, 10.84, 11.27], [-11.08, 8.15, 11.28], [-9.71, 1.41, 12.6], [-6.85, 3.99, 12.65], [-7.0, 9.42, 12.69], [-9.68, 6.86, 12.74], [0.0, 0.0, 14.06], [-5.54, 5.43, 14.06], [-8.31, 2.71, 14.06], [-6.95, 6.86, 15.37], [-9.63, 9.42, 15.42], [-9.77, 3.99, 15.46], [-6.91, 1.43, 15.52], [-8.31, 5.43, 16.83], [-8.31, 0.0, 16.83], [0.0, 8.14, 16.83], [-9.72, 1.43, 18.14], [-6.85, 3.99, 18.2], [-7.0, 9.42, 18.23], [-9.68, 6.86, 18.29], [0.0, 0.0, 19.6], [0.0, 5.43, 19.6], [-8.31, 2.71, 19.6], [-6.95, 6.9, 20.86], [-9.68, 9.36, 20.95], [-9.78, 4.0, 21.0], [-6.94, 1.39, 21.06], [-8.4, 5.56, 22.31], [-8.38, 10.79, 22.34], [-0.01, 8.11, 22.44], [-9.76, 1.34, 23.67], [-6.94, 4.02, 23.53], [-7.04, 9.35, 23.77], [-9.69, 6.87, 23.9], [-0.11, 10.85, 25.2], [-11.0, 5.35, 25.32], [-8.37, 2.76, 25.04], [-9.54, 4.0, 26.57], [-6.78, 1.59, 26.33], [-1.4, 4.05, 50.7], [-3.25, 5.7, 49.92], [-3.25, 1.15, 49.92], [-1.4, 7.53, 48.66], [-1.4, 2.34, 48.72], [-3.25, 9.62, 47.79], [-3.25, 4.74, 47.66], [-1.4, 0.18, 46.73], [-1.4, 6.44, 46.44], [-3.25, 8.23, 45.7], [-1.4, 2.8, 44.69], [-3.25, 1.05, 44.0], [-3.24, 5.55, 43.75], [-1.4, 10.15, 42.77], [-1.4, 4.25, 42.59], [-3.25, 7.95, 41.9], [-3.25, 2.05, 41.73], [-1.41, 6.66, 40.75], [-1.4, 0.31, 40.49], [-3.25, 9.41, 39.81], [-1.39, 3.98, 38.75], [-3.24, 5.74, 38.06], [-3.25, 1.23, 37.8], [-1.39, 7.48, 36.82], [-1.4, 2.53, 36.65], [-3.24, 9.68, 35.96], [-3.25, 4.73, 35.79], [-1.4, 0.12, 34.81], [-1.4, 6.47, 34.55], [-3.25, 8.22, 33.86], [-1.34, 2.68, 32.78], [-3.03, 0.81, 32.19], [-3.24, 5.61, 31.86], [-1.34, 9.99, 31.28], [-1.33, 4.11, 30.74], [-3.35, 8.0, 29.74], [-3.03, 1.76, 29.81], [-1.12, 6.47, 26.83], [-1.31, 0.18, 28.81], [-3.05, 9.44, 27.71], [-5.1, 4.05, 50.7], [-6.95, 5.7, 49.92], [-6.95, 1.15, 49.92], [-5.1, 7.53, 48.66], [-5.1, 2.34, 48.72], [-6.95, 9.62, 47.79], [-6.94, 4.74, 47.66], [-5.1, 0.18, 46.73], [-5.1, 6.44, 46.44], [-6.94, 8.23, 45.7], [-5.1, 2.8, 44.69], [-6.94, 1.05, 44.0], [-6.94, 5.55, 43.75], [-5.1, 10.15, 42.77], [-5.09, 4.25, 42.59], [-6.95, 7.95, 41.9], [-6.95, 2.05, 41.73], [-5.1, 6.66, 40.75], [-5.1, 0.31, 40.49], [-6.95, 9.41, 39.81], [-5.09, 3.98, 38.75], [-6.94, 5.74, 38.06], [-6.94, 1.23, 37.8], [-5.09, 7.48, 36.82], [-5.09, 2.53, 36.65], [-6.94, 9.68, 35.96], [-6.94, 4.73, 35.79], [-5.09, 0.12, 34.81], [-5.09, 6.47, 34.55], [-6.94, 8.22, 33.86], [-5.04, 2.84, 32.71], [-6.85, 1.23, 32.15], [-6.92, 5.66, 31.73], [-4.87, 9.77, 30.76], [-5.04, 4.42, 30.68], [-7.18, 7.94, 29.85], [-6.81, 1.85, 29.76], [-5.19, 6.72, 28.74], [-5.05, 0.26, 28.6], [-6.86, 9.45, 27.81], [-8.79, 4.05, 50.7], [-10.64, 5.7, 49.92], [-10.64, 1.15, 49.92], [-8.79, 7.53, 48.66], [-8.79, 2.34, 48.72], [-10.64, 9.62, 47.79], [-10.64, 4.74, 47.66], [-8.79, 0.18, 46.73], [-8.79, 6.44, 46.44], [-10.64, 8.23, 45.7], [-8.79, 2.8, 44.69], [-10.64, 1.05, 44.0], [-10.64, 5.55, 43.75], [-8.79, 10.15, 42.77], [-8.79, 4.25, 42.59], [-10.64, 7.95, 41.9], [-10.64, 2.05, 41.73], [-8.8, 6.66, 40.75], [-8.79, 0.31, 40.49], [-10.64, 9.41, 39.81], [-8.78, 3.98, 38.75], [-10.63, 5.74, 38.06], [-10.64, 1.23, 37.8], [-8.78, 7.48, 36.82], [-8.79, 2.53, 36.65], [-10.64, 9.68, 35.96], [-10.64, 4.73, 35.79], [-8.79, 0.12, 34.81], [-8.79, 6.47, 34.55], [-10.64, 8.22, 33.86], [-8.66, 2.85, 32.73], [-10.49, 0.75, 31.93], [-10.6, 5.61, 31.61], [-9.14, 9.92, 30.4], [-8.77, 4.26, 30.62], [-10.8, 7.85, 28.26], [-10.62, 2.15, 29.89], [-8.7, 6.57, 28.39], [-8.71, 0.28, 28.21], [-9.9, 9.43, 26.53]], "largest_force_eV_per_A": 0.021}, "notes_on_the_results": {"warnings": ["ZnAl₂Se₄'s bare levels, and so the dipole, are those of its partly filled plane, and may be far from a real surface's. So may the line-up, where the crystals hardly bond.", "The joined cell has rearranged, moving an atom of S in Sb₂S₃ by 2.1 Å, and another search could end elsewhere.", "The crystals have begun to react or mix, and the values include that. These atoms have lost at least half of their shortest bonds to their own crystal, and are bonded to the other: 1 S of Sb₂S₃ (from Sb to Al)."]}, "run_times": ["structure search with the learned potential PET-MAD and D3 (218 atoms): 432 s on 16 vCPUs (AMD EPYC).", "r²SCAN+rVV10 potentials and edges of a bulk crystal in our DFT code, 2 runs (7 to 20 atoms): 6 to 7 s each on 16 vCPUs (AMD EPYC).", "HSE06 band edges of a bulk crystal in our DFT code, 2 runs (7 to 20 atoms): 12 to 18 s each on 16 vCPUs (AMD EPYC).", "r²SCAN+rVV10 relaxation of a slab in our DFT code, 3 runs (98 to 218 atoms): 65 to 405 s each on 16 vCPUs (AMD EPYC).", "r²SCAN+rVV10 single point of a slab in our DFT code, 3 runs (98 to 218 atoms): 73 to 473 s each on 16 vCPUs (AMD EPYC, Intel Xeon)."]}